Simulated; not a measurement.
{"material": "R-3m PdCoO₂(0001) on C2/c Nb₂O₅(100)", "family": "metals on semiconductors and insulators", "design": {"substrate": "Nb2O5", "film": "PdCoO2", "fit": 1}, "method": "One abrupt interface between two stoichiometric slabs in vacuum, at 0 K, with the film strained to the substrate. Indices are on the axes of each space group's standard setting. Each crystal was relaxed beforehand in r²SCAN+rVV10 in VASP. The learned potential PET-MAD ranked its faces and endings, and with D3 chose the arrangement, and but for magnetic metals and some other magnets set the film's thinning and inner displacements and each slab's far face, which DFT holds as they are. r²SCAN+rVV10 in our DFT code (PAW, 480 eV, dipole correction) relaxed up to 6 Å on each side of the interface, and the same atoms of each slab alone, for up to three pairs of endings. The values are those of the pair with the highest work of separation less the cost of its two cuts, which is the potential's less what the bare slabs gain in DFT. Band edges are those of the unstrained bulk crystals in HSE06, plus any spin–orbit shift from r²SCAN in VASP, lined up by the atoms' potentials in each slab's middle, and followed to the interface along any field there.", "check_against_measurements": {"summary": "The barriers were compared with published measurements on 249 pairs, whatever face was measured and with a pair's two barriers related by its measured gap, and were 0.45 eV off for electrons and 0.53 for holes (root mean square), with the largest misses on wide gaps. Their differences between two substrates under one metal beat predicting none, though for electrons only narrowly without the gaps of over 5 eV, but those between two metals on one substrate didn't: they were 0.44 eV off against 0.38, though 70% of those measured at 0.2 eV or more had the right sign. The works were compared with those of 62 pairs, mostly from liquid drops on ceramics or glass and then raised by 28% (the median by which the solid metals' calculated surface energies exceed their liquids' measured surface tensions), and were 0.76 J/m² too high on average, most of all on nitrides, SiC and diamond, and their differences were worse than predicting none (1.04 against 0.54 J/m²). The dipole is unchecked. Where two metals' barriers were calculated to differ by 0.65 eV or more, the measured difference was typically a third of that, so a ranking of metals is the calculation's, and may not hold in real contacts. The 25 electron barriers that were calculated at 0.6 eV or less, with 1.5 eV or more for holes, were 0.5 eV too low on average. About a fifth of the library was added after this comparison: most of its magnets, ordered alloys and semimetals, every crystal of over 24 atoms, and those with Pr, Nd or a noble gas. Eleven electron barriers with those metals, seven of them Cr's, were then 0.77 eV off, or 0.43 without Cr on BN, which was 2.2 eV too low. Three more were stopped unfinished.", "properties": {"electron barrier": {"bar": "missed, with an error in a change of substrate of 0.63 eV, against a bar of 0.40 and 1.31 for predicting no change", "least_change_taken_as_resolved": "0.65 eV"}, "hole barrier": {"bar": "missed, with an error in a change of substrate of 0.80 eV, against a bar of 0.40 and 1.71 for predicting no change", "least_change_taken_as_resolved": "0.8 eV"}}, "failed": {"a barrier's change between two metals on one substrate": "an error of 0.44 eV, against a bar of 0.40 and 0.38 for predicting no change", "work of separation": "an error in a change of 1.04 J/m², against a bar of 0.45 and 0.54 for predicting no change"}}, "known_limit": "Against measurements of liquid metals on crystals with a gap, this method's works of separation did worse than predicting no change. They are those of ideal, clean faces, and can be many times the measured ones, above all on diamond, SiC and nitrides. Our DFT code often warns that a k-mesh, which is shifted off Γ, lacks the crystal's symmetry. For 107 bulk crystals with that warning, the HSE06 gaps were within 0.1 eV of VASP's. Its effect on the slabs is untested.", "warnings": ["Nothing tests how far the two crystals would react in time, or whether this interface could be grown. Other faces, endings or oxygen contents can give very different values."], "caution": "Some of these results are doubtful; see the notes after them.", "substrate": {"formula": "Nb2O5", "space_group": "C2/c", "lattice_lengths_A": [12.77, 4.868, 5.545], "face": "(100)", "cells_in_the_ending": 1, "outer_planes_before_relaxing": "O₂, Nb₂ at 0.8 Å, O₂ at 1.2 Å, O₂ at 2.5 Å", "on_the_relaxed_bare_face": "each element's outermost atom lies at a depth of 0.0 Å for O and 0.8 Å for Nb", "hse06_gap_eV": 4.11, "r2scan_rvv10_gap_without_spin_orbit_coupling_eV": 3.09, "spin_orbit_coupling_included": true, "bare_ionisation_energy_eV": 8.77, "bare_electron_affinity_eV": 4.67}, "film": {"formula": "PdCoO2", "space_group": "R-3m", "lattice_lengths_A": [2.817, 2.817, 17.74], "face": "(0001)", "cells_in_the_ending": 1, "outer_planes_before_relaxing": "Pd, O at 2.0 Å, Co at 3.0 Å", "on_the_relaxed_bare_face": "each element's outermost atom lies at a depth of 0.0 Å for Pd, 2.1 Å for O and 3.0 Å for Co", "note": "The lattice lengths are the unstrained crystal's, and the bare levels the strained film's.", "bare_work_function_eV": 4.57}, "fit": "4 cells of PdCoO₂(0001) on 1 of Nb₂O₅(100), with [10-10] along [010], in 27.0 Å² and 74 atoms; the film is strained by −0.2% and −1.6% in the plane and +0.6% along its normal", "values": {"electron_barrier_eV": 0.18, "hole_barrier_eV": 3.92, "work_of_separation_J_per_m2": 2.2, "shortest_distance_across_A": 2.02, "interface_dipole_eV": -0.28}, "standard_errors": {"electron_barrier_eV": 0.2, "hole_barrier_eV": 0.2, "interface_dipole_eV": 0.2}, "definitions": {"electron_barrier_eV": "The substrate's conduction edge less the Fermi level.", "hole_barrier_eV": "The Fermi level less the substrate's valence edge.", "work_of_separation_J_per_m2": "The energy to part the interface into two relaxed slabs, with the film still strained.", "shortest_distance_across_A": "The shortest distance between an atom of the substrate and one of the film.", "interface_dipole_eV": "How far joining raises the film's levels against the substrate's, from where a common vacuum level puts them.", "standard_errors": "Rough allowances for tied endings, a field in a slab, charge in r²SCAN's bands or a semimetal's gap on the k-mesh. They aren't statistical, and leave out the method's own error."}, "search": ["the learned potential PET-MAD, with D3's dispersion, relaxed 32 placings of 2 pairs of endings, and has a work of separation of 2.27 J/m² for this one", "Nb₂O₅ ends, before relaxing and in one cell of its face, in O₂, Nb₂ at 0.8 Å, O₂ at 1.2 Å, O₂ at 2.5 Å", "PdCoO₂ ends, before relaxing and in one cell of its face, in Pd, O at 2.0 Å, Co at 3.0 Å"], "other_endings": [], "bonding": "shortest distance across 2.02 Å (Pd–O, the film's atom first); contacts within 1.17 times their covalent radii and 0.7 Å of both atoms' shortest: Pd–O 14.8 per nm² at 2.02–2.19 Å", "structure": {"cell_A": [[4.868, 0.0, 0.0], [0.0, 5.545, 0.0], [0.0, 0.0, 43.2]], "symbols": "O O Nb Nb O O O O O O Nb Nb O O O O Nb Nb O O O O O O Nb Nb O O O O Nb Nb O O O O O O Nb Nb O O O Co O Pd O Co O Pd O Co O Pd O Co O Pd O Co O Pd O Co O Pd O Co O Pd O Co O Pd", "substrate_atoms": 42, "positions_from_the_learned_potential_A": [[0.14, 5.12, 7.08], [4.73, 2.35, 7.07], [1.08, 3.54, 7.87], [3.78, 0.77, 7.88], [2.33, 2.12, 7.86], [2.54, 4.9, 7.86], [4.35, 0.87, 9.67], [0.51, 3.64, 9.67], [2.71, 2.78, 11.0], [2.15, 0.01, 11.0], [3.68, 1.32, 11.4], [1.18, 4.09, 11.4], [4.52, 4.97, 12.21], [0.35, 2.2, 12.21], [2.79, 1.14, 13.3], [2.08, 3.91, 13.3], [3.61, 4.81, 14.12], [1.26, 2.03, 14.12], [4.59, 3.34, 14.5], [0.28, 0.57, 14.5], [1.95, 2.5, 15.84], [2.92, 5.27, 15.84], [0.28, 4.43, 17.18], [4.59, 1.66, 17.18], [1.26, 2.97, 17.56], [3.61, 0.19, 17.56], [2.08, 1.09, 18.38], [2.79, 3.86, 18.38], [0.36, 2.81, 19.5], [4.5, 0.04, 19.5], [1.2, 0.89, 20.23], [3.66, 3.66, 20.23], [2.11, 4.95, 20.68], [2.76, 2.18, 20.68], [4.21, 4.16, 22.06], [0.65, 1.39, 22.06], [2.75, 0.46, 24.07], [2.1, 3.23, 24.08], [3.7, 4.31, 23.83], [1.15, 1.54, 23.83], [4.51, 2.57, 24.43], [0.34, 5.35, 24.43], [1.58, 4.87, 36.13], [2.4, 3.48, 35.25], [3.21, 2.09, 34.25], [3.21, 2.09, 32.29], [3.21, 2.09, 30.29], [1.59, 4.86, 29.32], [2.41, 3.48, 28.34], [2.32, 3.43, 26.31], [1.58, 2.1, 36.13], [2.4, 0.71, 35.25], [3.21, 4.87, 34.25], [3.21, 4.86, 32.29], [3.21, 4.86, 30.29], [1.6, 2.09, 29.32], [2.41, 0.71, 28.34], [2.51, 0.66, 26.31], [4.01, 0.71, 36.13], [4.83, 4.87, 35.25], [0.78, 3.48, 34.25], [0.78, 3.48, 32.29], [0.78, 3.48, 30.29], [4.02, 0.71, 29.33], [4.84, 4.86, 28.38], [0.07, 5.01, 26.41], [4.01, 3.48, 36.13], [4.83, 2.1, 35.25], [0.78, 0.71, 34.25], [0.78, 0.71, 32.29], [0.78, 0.71, 30.29], [4.02, 3.48, 29.33], [4.85, 2.09, 28.38], [4.76, 2.23, 26.41]], "relaxed_positions_A": [[0.14, 5.12, 7.08], [4.73, 2.35, 7.07], [1.08, 3.54, 7.87], [3.78, 0.77, 7.88], [2.33, 2.12, 7.86], [2.54, 4.9, 7.86], [4.35, 0.87, 9.67], [0.51, 3.64, 9.67], [2.71, 2.78, 11.0], [2.15, 0.01, 11.0], [3.68, 1.32, 11.4], [1.18, 4.09, 11.4], [4.52, 4.97, 12.21], [0.35, 2.2, 12.21], [2.79, 1.14, 13.3], [2.08, 3.91, 13.3], [3.61, 4.81, 14.12], [1.26, 2.03, 14.12], [4.59, 3.34, 14.5], [0.28, 0.57, 14.5], [1.95, 2.5, 15.84], [2.92, 5.27, 15.84], [0.28, 4.43, 17.18], [4.59, 1.66, 17.18], [1.26, 2.97, 17.56], [3.61, 0.19, 17.56], [2.08, 1.09, 18.38], [2.79, 3.86, 18.38], [0.36, 2.81, 19.48], [4.5, 0.04, 19.48], [1.19, 0.92, 20.25], [3.68, 3.69, 20.25], [2.12, 4.98, 20.67], [2.74, 2.2, 20.67], [4.23, 4.15, 22.05], [0.63, 1.38, 22.05], [2.73, 0.45, 24.15], [2.11, 3.22, 24.15], [3.7, 4.3, 23.84], [1.15, 1.53, 23.84], [4.52, 2.58, 24.44], [0.32, 5.35, 24.44], [1.59, 4.89, 36.16], [2.41, 3.51, 35.29], [3.22, 2.12, 34.29], [3.22, 2.12, 32.33], [3.22, 2.12, 30.32], [1.61, 4.89, 29.35], [2.42, 3.5, 28.36], [2.3, 3.45, 26.32], [1.59, 2.12, 36.16], [2.41, 0.73, 35.29], [3.22, 4.89, 34.29], [3.22, 4.89, 32.33], [3.22, 4.89, 30.32], [1.61, 2.12, 29.35], [2.42, 0.73, 28.36], [2.53, 0.67, 26.32], [4.02, 0.74, 36.16], [4.84, 4.89, 35.29], [0.79, 3.51, 34.29], [0.79, 3.5, 32.33], [0.79, 3.5, 30.32], [4.03, 0.73, 29.36], [4.85, 4.89, 28.39], [0.1, 5.04, 26.42], [4.02, 3.51, 36.16], [4.84, 2.12, 35.29], [0.79, 0.73, 34.29], [0.79, 0.73, 32.33], [0.79, 0.73, 30.32], [4.03, 3.5, 29.36], [4.85, 2.12, 28.39], [4.73, 2.27, 26.42]], "largest_force_eV_per_A": 0.051}, "notes_on_the_results": {"warnings": ["Alone, the slab of Nb₂O₅ has states deep in its gap, as a face that isn't fully reconstructed does. Its bare levels, the dipole and the work may therefore be far from a real surface's, and so may the line-up where the crystals hardly bond.", "The Fermi level has reached r²SCAN's own conduction band, whose carriers hold it back, so the barriers are less sure. The edges are read just behind the relaxed atoms."]}, "run_times": ["structure search with the learned potential PET-MAD and D3 (74 atoms): 174 s on 16 vCPUs (AMD EPYC).", "r²SCAN+rVV10 potentials and edges of a bulk crystal in our DFT code (14 atoms): 8 s on 16 vCPUs (Intel Xeon).", "HSE06 band edges of a bulk crystal in our DFT code (14 atoms): 19 s on 16 vCPUs (Intel Xeon).", "r²SCAN+rVV10 relaxation of a slab in our DFT code, 3 runs (32 to 74 atoms): 77 to 317 s each on 16 vCPUs (Intel Xeon).", "r²SCAN+rVV10 single point of a slab in our DFT code, 3 runs (32 to 74 atoms): 51 to 204 s each on 16 vCPUs (AMD EPYC, Intel Xeon)."]}